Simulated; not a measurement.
{"property": "segregation of a dopant, solute or vacancy to a planar fault", "host": "AlAs", "host_structure": "zinc-blende", "fault": "antiphase boundary on (1 1 0)", "guest": "Sc on a site of Al, neutral", "series": ["Guests on sites of Al at the antiphase boundary on (1 1 0) in zinc-blende AlAs"], "definition": "A segregation energy is that of the cell with the guest at a site, less that with it at the reference, 9.1 Å from the fault's middle. A negative one means that the fault binds the guest. The two elements change places across the boundary, so that as built like atoms bond, as many of each. As the clean fault relaxed, its two sides moved 0.4 Å sideways from the ideal structure's. The record is for this charge alone, which needn't be the stable one.", "method": "r²SCAN, with plane waves and PAW, in a fixed periodic cell of 216 sites, in which the faults lie 18 Å apart and the guest 11.4 Å from its images. The learned potential PET-MAD, which knows no charge, relaxed 20 starts, with the guest or its neighbours pushed off each site. r²SCAN relaxed every atom, from each ideal site, shaken and without symmetry. The plane waves faded out smoothly about a cutoff of 390 eV, with Gaussian smearing of 0.01 eV, and energies are taken to zero width. The k-mesh was 2×2×1, shifted off Γ. The DFT code's search for lower electronic states ran on each final structure, and included magnetic ones. HSE06 and PBEsol repeated the main sites as single points on r²SCAN's structures, at 300 and 300 eV. The structures were scaled by 0.999 for PBEsol, which brings the pure host to that functional's own volume. There is no spin–orbit coupling, and no vibration or temperature. Neighbours are listed out to 3.00 Å, or to 1.22 times the nearest one's distance if that is more.", "known_errors": "No segregation energy has been checked against a measurement. Wider or longer cells moved ten guests' energies by 0.003 eV (3%) on average, and at most by 0.019. A search with about three times the starts, and harder shakes, changed one of 32 cases drawn at random by over 0.01 eV: an interstitial H, by 0.08. None of those guests had a lone pair.", "doubts": ["Some of these results are doubtful; see the notes after them."], "segregation_energy_on_the_site_nearest_the_fault's_middle_eV": {"r2SCAN": 0.745, "HSE06": 0.716, "PBEsol": 0.682}, "agreement": "The methods agree on the sign. They span 0.063, or 9% of their mean size.", "lowest_site_near_the_fault": {"height_ang": -3.05, "segregation_energy_eV": {"r2SCAN": -0.122, "HSE06": -0.115, "PBEsol": -0.125}}, "sites": [{"height_ang": -0.99, "segregation_energy_eV": {"r2SCAN": 0.745, "HSE06": 0.716, "PBEsol": 0.682}, "r2SCAN": {"without_the_guest": {"neighbours_ang": "1 As at 2.462, 2 As at 2.484, 1 Al at 2.539"}, "neighbours_ang": "1 As at 2.586, 2 As at 2.604, 1 Al at 2.775", "move_off_the_site_ang": 0.19, "gap_on_a_mesh_that_misses_the_band_edges_eV": 1.34}}, {"height_ang": -3.05, "segregation_energy_eV": {"r2SCAN": -0.122, "HSE06": -0.115, "PBEsol": -0.125}, "r2SCAN": {"without_the_guest": {"neighbours_ang": "2 As at 2.451, 1 As at 2.470, 1 As at 2.492"}, "neighbours_ang": "2 As at 2.591, 1 As at 2.611, 1 As at 2.631", "move_off_the_site_ang": 0.07, "gap_on_a_mesh_that_misses_the_band_edges_eV": 1.49}}, {"height_ang": -5.09, "segregation_energy_eV": {"r2SCAN": -0.005}, "r2SCAN": {"without_the_guest": {"neighbours_ang": "1 As at 2.444, 3 As at 2.457"}, "neighbours_ang": "1 As at 2.585, 2 As at 2.593, 1 As at 2.598", "move_off_the_site_ang": 0.02, "gap_on_a_mesh_that_misses_the_band_edges_eV": 1.53}}, {"height_ang": -7.07, "segregation_energy_eV": {"r2SCAN": -0.053}, "r2SCAN": {"without_the_guest": {"neighbours_ang": "2 As at 2.458, 2 As at 2.467"}, "neighbours_ang": "2 As at 2.595, 1 As at 2.604, 1 As at 2.610", "move_off_the_site_ang": 0.03, "gap_on_a_mesh_that_misses_the_band_edges_eV": 1.54}}, {"height_ang": 9.09, "role": "the reference", "stands_at_eV": 0.0, "r2SCAN": {"without_the_guest": {"neighbours_ang": "2 As at 2.453, 2 As at 2.460"}, "neighbours_ang": "4 As at 2.593", "move_off_the_site_ang": 0.0, "gap_on_a_mesh_that_misses_the_band_edges_eV": 1.55}}], "relaxation_volume_at_the_reference_from_the_cell's_pressure_r2SCAN_ang3": 10.7, "clean_fault_r2SCAN": {"energy_mJ_per_m2": 978, "expansion_along_the_normal_ang": 0.1, "volume_for_each_site_ang3": 23.02}, "perfect_crystal_r2SCAN": {"space_group": "F-43m (216)", "unstrained_cell_to_which_the_indices_refer": {"a_ang": 5.679, "b_ang": 5.679, "c_ang": 5.679, "alpha": 90.0, "beta": 90.0, "gamma": 90.0}, "bulk_modulus_at_fixed_shape_and_sites_GPa": 76, "unstrained_gap_eV": 1.81}, "structures_r2SCAN": {"about": "The atoms are those nearest the guest, in Å from it, with z along the fault's normal.", "cell_ang": [[0.0, 11.358, 0.0], [-12.047, 0.0, 0.0], [0.0, 0.0, 36.341]], "at_a_height_of_-0.99_ang": ["Sc 0.000 0.000 0.000", "As 0.000 -1.531 -2.084", "As 2.169 1.441 0.028", "As -2.169 1.441 0.027", "Al -0.001 -1.805 2.108", "As -2.020 2.508 2.228", "As 2.021 2.508 2.228", "Al 0.000 -0.026 -4.006", "Al -2.028 -2.875 -1.958", "Al 2.029 -2.875 -1.958", "Al -4.040 -0.159 0.120", "Al 4.041 -0.159 0.120", "Al 2.042 2.892 -1.972", "Al -2.042 2.892 -1.972", "As 0.000 -0.482 4.204", "As 2.024 -3.241 2.202", "As -2.024 -3.241 2.203", "Al 0.000 3.950 2.102"], "at_the_reference": ["Sc 0.000 0.000 0.000", "As 0.000 1.503 -2.113", "As 0.000 1.503 2.113", "As 2.108 -1.512 0.000", "As -2.108 -1.511 0.000", "Al 4.033 -0.007 0.000", "Al -4.033 -0.007 0.000", "Al 0.000 0.001 -4.040", "Al 0.000 0.002 4.040", "Al 2.024 2.869 -2.044", "Al 2.024 2.869 2.044", "Al -2.024 2.869 -2.044", "Al -2.024 2.869 2.044", "Al 2.030 -2.874 -2.035", "Al 2.030 -2.874 2.035", "Al -2.030 -2.874 -2.035", "Al -2.030 -2.874 2.036"]}, "notes_on_the_results": {"doubts": ["The two farthest sites differ by 0.053 eV, or 7% of the largest energy near the fault, so the reference is that uncertain."]}, "run_times": ["r²SCAN relaxation of the perfect crystal, in the DFT code (2 atoms): 7 s on 8 vCPUs (AMD EPYC).", "a search of a boundary's structures on the learned potential PET-MAD (36 atoms): 32 s on 16 vCPUs (AMD EPYC).", "r²SCAN relaxation of a fault, with single points of it and of the perfect crystal, in the DFT code (36 atoms): 266 s on 16 vCPUs (AMD EPYC).", "a search of a guest's sites and forms on the learned potential PET-MAD (216 atoms): 134 s on 16 vCPUs (AMD EPYC).", "r²SCAN runs of the wide cell without a guest, in the DFT code, 2 runs (216 atoms): 44 to 139 s each on 16 vCPUs (AMD EPYC, AMD EPYC 9755).", "r²SCAN relaxation and single point of a guest at one site, in the DFT code, 5 runs (216 atoms): 683 to 805 s each on 16 vCPUs (AMD EPYC, Intel Xeon).", "HSE06 single points on r²SCAN's structures, in the DFT code (216 atoms): 2,790 s on 32 vCPUs (AMD EPYC 9755).", "PBEsol search for the perfect crystal's volume, in the DFT code (2 atoms): 4 s on 8 vCPUs (AMD EPYC).", "PBEsol single points on r²SCAN's structures, in the DFT code, 3 runs (216 atoms): 204 to 390 s each on 16 vCPUs (AMD EPYC 9755, Intel Xeon 6975P-C)."]}